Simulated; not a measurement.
{"title": "Electromigration barriers: the Os vacancy in Os2Al3", "crystal": {"formula": "Os2Al3", "structure": "Os2Al3 type", "space group": "I4/mmm (139)", "r²SCAN conventional cell's edges in Å, and its angles": [3.106, 3.106, 14.172, 90.0, 90.0, 90.0]}, "method": "Plane-wave PAW DFT in our DFT code, in a periodic cell of 125 sites, at the perfect crystal's lattice at 0 K, with no spin–orbit coupling or zero-point energy. The learned potential PET-MAD proposed the starting structures, and gives none of the values. Structures and vibrations are r²SCAN's, without spin, with 0.25 eV of Gaussian smearing and k-points about 0.24 Å⁻¹ apart. Energies are single points on an interpolated mesh that is three times as fine, extrapolated from 0.15 eV of smearing to none, each with a search for lower electronic and magnetic states at 0.40 Å⁻¹. PBEsol and RPBE take those structures, scaled to their own volumes of the crystal. The smooth cutoff's middle is 540 eV in r²SCAN and 360 eV in the others. Each energy is corrected to zero pressure, by r²SCAN's stress and bulk modulus.", "lab_check": "This method missed its lab check. The main method differed from the measured values of 12 energies of vacancies' formation and migration by 12% on average; 5 elements' activation energies of self-diffusion by 3% on average; 5 elements' diffusion coefficients at high temperatures by a factor of 6.9 on average (all too low); 7 tracers' activation energies in compounds by 27% on average (5 too high); and 4 tracers' diffusion coefficients in compounds by a factor of 110 on average (all too low). Those are in Al, Co, Cu, Mo, MoSi2, Ni2Si, Ni3Al, NiAl, TiAl and W, and we found no firm value for Ru, Rh or Ir. Only the compounds' tracers were outside our limits. Compounds were taken as exactly stoichiometric, though a slight excess of one element can move their energies by more than these misses.", "our_tests": "In r²SCAN, in five or six crystals of high symmetry, cells of over twice the size moved 24 single defects' formation energies by 2% on average (0.13 eV at most), and 10 vacancies' barriers by 2% (0.08 eV). One of those cells' 9 searches for an interstitial missed its lowest form, by 0.2 eV. Denser k-points moved such energies by under 1% on average, and prefactors by up to threefold. A second search, on another potential, repeated 20 of 20 defects' barriers, and VASP's single points differed on 13 by under 1% on average (0.04 eV at most). A search can still miss a lower form or route. ", "about": "As this defect travels it carries 1 Os atom the other way. A migration barrier is the highest saddle of the lowest route found on which the defect advances without end, over the lowest form that has the same atoms, which needn't lie on that route. How much it carries depends on its number too, so the activation energy adds its formation energy, with atoms taken from or given to the bulk. That is an effective energy at 300 °C, with the chemical potentials that the bulk's single defects set at the exact composition. Rates are from classical harmonic transition-state theory, with the forms in equilibrium with each other, and are poor for barriers under about 0.15 eV. All methods use r²SCAN's vibrations of all the free atoms, in which any mode under 1.0 THz counts as that, but for a saddle's unstable one. Diffusion is that of a walk on the listed hops. A hop with no prefactor of its own takes that of r²SCAN's limiting one, and a form with no vibrations of its own takes the entropy of r²SCAN's lowest. The walk's count of parallel paths can be threefold off. The temperatures stand for a working chip, an accelerated test and the hottest step in making its wiring, at zero pressure. The current's force isn't calculated here. Lengths are in Å, volumes in Å³, charges in e and moments in μB. Bader charges are rough, and are left out where the program found their basins unstable.", "search": {"about": "The potential tried hops of near atoms of either element into an empty site, and of two in a chain where one alone fell back. The defect had to stay within about 5 Å across, with at most three further misplaced atoms or empty sites. It sought no saddle over 7 eV. r²SCAN screened the likely hops by single points, and refined the lowest routes by climbing-image elastic bands.", "on the potential": {"forms": 31, "elastic bands": 101}, "in r²SCAN": {"single points": 10, "relaxations": 3, "elastic bands": 2}}, "effective formation energy of its lowest form, eV": {"r²SCAN": 1.86, "PBEsol": 1.85, "RPBE": 1.66, "spread": "0.20 eV, or 11% of their mean size"}, "supercell": [[7.7646, -7.7646, 7.086], [7.7646, 7.7646, 7.086], [-7.7646, 7.7646, 7.086]], "perfect crystal, in r²SCAN": {"Al": {"mean Bader charge": 2.17, "mean Bader volume": 4.63}, "Os": {"mean Bader charge": -3.26, "mean Bader volume": 27.2}}, "forms, with energies over each method's lowest": [{"form": 1, "energy, eV": {"r²SCAN": 0.0, "PBEsol": 0.0, "RPBE": 0.0}, "in r²SCAN": {"parts": [{"part": "Os vacancy", "neighbours": {"Al": "4 at 2.42, 4 at 2.73, 1 at 2.96", "Os": "1 at 3.04, 4 at 3.10"}, "neighbours in the perfect cell": {"Al": "4 at 2.53, 4 at 2.67, 1 at 2.80", "Os": "1 at 3.03, 4 at 3.11"}, "neighbours' mean Bader charges": {"Al": 2.0, "Os": -3.52}}], "structure": {"elements, in order": "Al75Os49", "positions": [[4.6588, -4.6585, 7.0255], [4.6588, -4.6587, 9.7011], [4.6589, -4.6587, 4.289], [7.7764, -4.6587, 7.07], [7.7303, -4.6587, 9.8621], [0.006, 3.1059, 11.389], [0.008, -0.0081, -0.0108], [-0.0324, 0.0325, 2.7926], [0.0181, -0.0181, 11.3915], [1.5448, -1.5449, 7.0751], [1.5853, -1.5853, 9.8786], [1.5348, -1.5348, 4.3053], [4.6588, -1.5412, 7.0699], [4.6587, -1.5871, 9.862], [4.6589, -1.5469, 4.3029], [7.7729, -1.5448, 7.0751], [7.7323, -1.5853, 9.8786], [0.0183, 6.2299, 11.3914], [-1.5182, 1.5185, 7.1205], [-1.5326, 1.5328, 9.8695], [-1.6177, 1.6176, 4.3828], [1.5584, 1.5274, 7.0946], [1.5571, 1.5532, 9.8616], [1.5475, 1.5622, 4.3087], [4.6588, 1.539, 7.0887], [4.6587, 1.5525, 9.8558], [4.6588, 1.5582, 4.3117], [7.7591, 1.5274, 7.0947], [7.7605, 1.5532, 9.8616], [0.0054, 9.3268, 11.3947], [-4.6934, 4.6933, 7.1207], [-4.6788, 4.6789, 9.8696], [-4.594, 4.5941, 4.3828], [-1.5182, 4.6934, 7.1206], [-1.5327, 4.6789, 9.8695], [-1.6178, 4.5943, 4.3829], [1.5585, 4.6843, 7.0947], [1.5572, 4.6584, 9.8616], [1.5475, 4.6496, 4.3088], [3.092, 3.1058, 14.1747], [3.1055, 3.1058, 16.9419], [3.1112, 3.1058, 11.3978], [4.6588, 4.6726, 7.0888], [4.6588, 4.6591, 9.8559], [4.6588, 4.6535, 4.3118], [6.2256, 3.1058, 14.1747], [6.212, 3.1059, 16.9419], [6.2064, 3.1058, 11.3977], [7.759, 4.6843, 7.0947], [7.7605, 4.6584, 9.8616], [0.0053, 12.4143, 11.3948], [9.3058, 3.106, 14.156], [9.3519, 3.106, 16.9481], [9.3117, 3.1058, 11.389], [-4.6845, 7.7702, 7.0948], [-4.6584, 7.7688, 9.8616], [3.115, -0.0054, 11.3948], [-1.5272, 7.7702, 7.0947], [-1.5531, 7.7688, 9.8616], [6.2025, -0.0054, 11.3948], [1.5449, 7.7566, 7.0752], [1.5854, 7.7971, 9.8786], [9.2995, -0.0181, 11.3914], [3.0802, 6.2061, 14.1807], [3.1063, 6.2076, 16.9476], [3.1151, 6.2172, 11.3947], [4.6588, 7.753, 7.07], [4.6588, 7.799, 9.862], [12.4234, -0.0058, 11.389], [6.2374, 6.2061, 14.1807], [6.2113, 6.2076, 16.9476], [6.2026, 6.2172, 11.3947], [3.0711, 9.2831, 14.2067], [3.0858, 9.2974, 16.9556], [3.1708, 9.3824, 11.4688], [-3.1058, 3.1059, 8.6161], [-0.0061, 3.1059, 5.6001], [-0.0083, 3.1059, 8.5878], [-0.0173, 0.0173, 5.5652], [0.0183, -0.0183, 8.6157], [1.5702, -1.5702, 12.6514], [1.5346, -1.5346, 1.5299], [4.6588, -1.5588, 12.6864], [-3.1058, 6.2033, 8.5877], [7.7474, -1.5702, 12.6513], [0.0185, 6.2301, 8.6159], [-1.5485, 1.5486, 12.6323], [-1.5517, 1.5517, 1.4665], [1.5579, 1.5513, 12.6496], [1.5411, 1.5573, 1.5246], [4.6588, 1.553, 12.6626], [-3.1058, 9.3182, 8.5934], [7.7597, 1.5513, 12.6495], [0.0119, 9.322, 8.6106], [3.1015, -3.1013, 5.546], [3.1045, -3.1045, 8.5524], [-1.5483, 4.6633, 12.6322], [6.2129, -3.1045, 8.5525], [1.558, 4.6604, 12.6495], [9.3058, -3.1102, 8.6106], [3.106, 3.1058, 5.5765], [3.1066, 3.1058, 8.5933], [4.6588, 4.6587, 12.6625], [4.6587, 4.6581, 15.6793], [-1.5531, 10.8704, 12.6625], [6.2111, 3.1058, 8.5934], [7.7596, 4.6604, 12.6494], [7.7764, 4.6544, 15.6966], [1.5589, 10.8705, 12.6862], [9.326, 3.1059, 8.5877], [3.1042, 0.005, 5.5634], [3.1102, -0.0118, 8.6104], [-1.5511, 7.7696, 12.6494], [6.2074, -0.0118, 8.6105], [1.5704, 7.7821, 12.6512], [9.2993, -0.0183, 8.6158], [10.8688, -1.5579, 12.6495], [3.1103, 6.2236, 8.6106], [4.6588, 7.7705, 12.6864], [4.6588, 7.7732, 15.6736], [6.2133, 6.2067, 19.7356], [6.2073, 6.2235, 8.6107], [10.8661, 1.5486, 12.6322], [3.1046, 9.3164, 8.5524]]}}}, {"form": 2, "energy, eV": {"r²SCAN": 1.02, "PBEsol": 0.9, "RPBE": 0.83}, "in r²SCAN": {"parts": ["Os vacancy", "Al on Os's site", {"part": "Os on Al's site", "site's multiplicity and symmetry": "4, 4mm"}], "the parts' distances from each other, from an antisite's lattice site": [3.11, 2.53, 2.53]}}, {"form": 3, "energy, eV": {"r²SCAN": 1.61, "PBEsol": 1.44, "RPBE": 1.36}, "in r²SCAN": {"parts": [{"part": "Al vacancy", "site's multiplicity and symmetry": "4, 4mm"}, "Al on Os's site", "Al on Os's site", {"part": "Os on Al's site", "site's multiplicity and symmetry": "4, 4mm"}], "the parts' distances from each other, from an antisite's lattice site": [2.53, 2.53, 3.11, 3.11, 2.53, 2.53]}}], "hops, with energies likewise": [{"hop": 1, "from form": 2, "to form": 3, "moves": ["Al goes 2.1 Å, from Al's site to Os's site"], "saddle, eV": {"r²SCAN": 1.85, "PBEsol": 1.64, "RPBE": 1.53}}, {"hop": 2, "from form": 1, "to form": 2, "moves": ["Al goes 2.63 Å, from Al's site to Os's site", "Os goes 2.33 Å, from Os's site to Al's site"], "saddle, eV": {"r²SCAN": 2.53, "PBEsol": 2.35, "RPBE": 2.21}, "r²SCAN Vineyard prefactor from form 1, THz": 0.39}], "directions": {"in the basal plane": {"the hops in one period of r²SCAN's route, each in some orientation and sense": [2, 1, 1, 2], "limiting hop": {"r²SCAN": 2, "PBEsol": 2, "RPBE": 2}, "migration barrier, eV": {"r²SCAN": 2.53, "PBEsol": 2.35, "RPBE": 2.21, "spread": "0.32 eV, or 14% of their mean size"}, "activation energy, with its formation, eV": {"r²SCAN": 4.39, "PBEsol": 4.2, "RPBE": 3.87, "spread": "0.52 eV, or 13% of their mean size"}, "r²SCAN migration volume": 0.7, "rates": {"r²SCAN unstable mode, i THz": 2.3, "r²SCAN Vineyard prefactor from form 1, in the fixed cell, THz": 0.39, "prefactor with thermal expansion, as used, THz": 0.51, "log10 of the passages over one such saddle each way, per second, over the number of defects in the lowest form": {"100 °C": {"r²SCAN": -22.5, "PBEsol": -20.1, "RPBE": -18.1, "spread": 4.4}, "300 °C": {"r²SCAN": -10.5, "PBEsol": -9.0, "RPBE": -7.7, "spread": 2.8}, "400 °C": {"r²SCAN": -7.2, "PBEsol": -5.9, "RPBE": -4.8, "spread": 2.4}}}, "log10 of the defect's own diffusion coefficient at 300 °C, in cm²/s": {"r²SCAN": -25.6, "PBEsol": -24.0, "RPBE": -22.7}, "limiting saddle, in r²SCAN": {"moving atoms": [{"element": "Al", "off the straight line": 0.08, "neighbours": {"Os": "1 at 2.53, 1 at 2.75, 1 at 2.88, 1 at 2.92, 1 at 3.14", "Al": "2 at 2.65, 1 at 2.69, 3 at 2.74, 1 at 2.78, 1 at 3.04"}, "Bader charge": 1.49, "Bader volume": 8.0}, {"element": "Os", "off the straight line": 0.08, "neighbours": {"Al": "1 at 2.51, 2 at 2.53, 1 at 2.56, 1 at 2.63, 1 at 3.12, 1 at 3.15", "Os": "1 at 2.59"}, "Bader charge": -2.89, "Bader volume": 30.3}], "structure": {"elements, in order": "Al75Os49", "positions": [[4.6083, -4.6266, 7.0312], [4.8668, -4.7785, 9.8159], [4.6353, -4.6553, 4.3037], [7.8192, -4.6151, 7.0083], [7.6468, -4.7341, 9.7396], [0.0095, 3.1075, 11.3585], [0.0548, -0.0617, -0.0463], [-0.0991, 0.1371, 2.8192], [-0.0003, -0.0095, 11.3665], [1.5703, -1.5717, 7.0905], [1.5679, -1.5699, 9.8575], [1.5064, -1.5165, 4.2983], [4.6438, -1.545, 7.0628], [4.6789, -1.5511, 9.8359], [4.6497, -1.5376, 4.2925], [7.7798, -1.5603, 7.0654], [7.7659, -1.577, 9.8528], [-0.0026, 6.2052, 11.3763], [-1.5424, 1.4518, 7.2634], [-1.5741, 1.5364, 9.8843], [-3.1826, 3.0269, 5.7529], [1.5822, 1.506, 7.1039], [1.5746, 1.5396, 9.8618], [1.5531, 1.587, 4.3279], [4.6624, 1.5196, 7.0923], [4.6667, 1.5535, 9.8521], [4.663, 1.5527, 4.31], [7.7756, 1.5412, 7.0894], [7.7539, 1.5507, 9.8604], [0.0156, 9.3248, 11.4013], [-4.7676, 4.7747, 7.1553], [-4.6836, 4.6802, 9.87], [-4.6634, 4.6924, 4.2505], [-1.5126, 4.7047, 7.1244], [-1.5728, 4.6587, 9.8498], [-1.5531, 4.7276, 4.2769], [1.6278, 4.7169, 7.1401], [1.5857, 4.6775, 9.8709], [1.4359, 4.5176, 4.3479], [3.0882, 3.1093, 14.1674], [3.092, 3.1018, 16.9438], [3.1225, 3.1065, 11.3835], [4.6631, 4.6943, 7.0982], [4.6686, 4.6635, 9.8588], [4.6596, 4.6369, 4.3089], [6.2183, 3.1083, 14.1769], [6.2168, 3.0987, 16.9382], [6.2114, 3.1054, 11.4094], [7.7729, 4.6773, 7.0941], [7.7527, 4.6551, 9.8646], [0.0189, 12.3957, 11.3986], [9.3403, 3.1023, 14.1763], [9.3358, 3.0924, 16.9389], [9.3061, 3.1011, 11.3947], [-4.6828, 7.7643, 7.0921], [-4.6719, 7.7845, 9.8689], [3.1296, -0.0081, 11.3859], [-1.558, 7.7594, 7.0967], [-1.5489, 7.7694, 9.8565], [6.2046, -0.0117, 11.402], [1.5826, 7.7522, 7.0893], [1.5363, 7.7417, 9.8403], [9.3012, -0.0174, 11.3898], [3.1044, 6.2116, 14.1676], [3.0551, 6.1464, 16.98], [3.1666, 6.2647, 11.3863], [4.6005, 7.6947, 7.0396], [4.7778, 7.8593, 9.894], [12.4031, -0.0345, 11.3741], [6.2152, 6.1819, 14.1913], [6.2144, 6.182, 16.9593], [6.2137, 6.2045, 11.4042], [3.0061, 9.1833, 14.2399], [3.0921, 9.3056, 16.953], [3.0501, 9.2334, 11.3293], [-3.1361, 3.1098, 8.5059], [-0.8387, 2.4344, 5.0061], [0.0012, 3.0943, 8.5754], [-0.0557, 0.033, 5.5854], [0.0215, -0.0342, 8.6146], [1.5666, -1.5631, 12.6345], [1.5099, -1.5137, 1.565], [4.6504, -1.5986, 12.676], [-3.1192, 6.2187, 8.5979], [7.7509, -1.5907, 12.6641], [0.0045, 6.1966, 8.5882], [-1.5624, 1.5493, 12.5915], [-1.5407, 1.5286, 1.2154], [1.5639, 1.5485, 12.6183], [1.5293, 1.5464, 1.4901], [4.6605, 1.554, 12.6683], [-3.1107, 9.3199, 8.5953], [7.7626, 1.5382, 12.6639], [0.0152, 9.3139, 8.5907], [3.0893, -3.0915, 5.5536], [3.1623, -3.1498, 8.6475], [-1.5571, 4.6576, 12.6071], [6.2047, -3.0964, 8.5163], [1.5757, 4.6714, 12.6197], [9.2848, -3.1406, 8.6069], [3.109, 3.0971, 5.5899], [3.1013, 3.1051, 8.5813], [4.659, 4.6792, 12.6623], [4.6467, 4.6528, 15.6857], [-1.535, 10.864, 12.6737], [6.2113, 3.1123, 8.5879], [7.7672, 4.6595, 12.6621], [7.7814, 4.6461, 15.6926], [1.6649, 10.8608, 12.645], [9.3173, 3.1038, 8.5938], [3.0809, 0.0094, 5.5653], [3.1175, -0.0176, 8.6058], [-1.5448, 7.763, 12.649], [6.2177, -0.0083, 8.5961], [1.5615, 7.7526, 12.6497], [9.2997, -0.0332, 8.6242], [10.8346, -1.5967, 12.631], [3.1435, 6.2422, 8.634], [4.7628, 7.928, 12.6308], [4.6345, 7.7252, 15.7063], [6.2159, 6.1904, 19.7264], [6.2198, 6.2594, 8.6205], [10.8561, 1.5414, 12.6413], [3.1657, 9.3144, 8.6311]]}}}, "along c": "The search found no route that advances without end."}, "for reference, copper's vacancy, calculated alike": {"migration barrier, eV": {"r²SCAN": 0.81, "PBEsol": 0.82, "RPBE": 0.69}, "activation energy, with its formation, eV": {"r²SCAN": 1.96, "PBEsol": 2.07, "RPBE": 1.68}}, "doubts": ["Some of these results are doubtful; see the notes after them."], "notes_on_the_results": {"doubts": ["Among the single defects, which set the chemical potentials: The search found other magnetic states, lower by up to 0.41 eV in r²SCAN, 0.12 eV in PBEsol and 0.20 eV in RPBE. Their energies are used, but their structures weren't relaxed again. r²SCAN tends to overstate metals' magnetism."]}, "run_times": ["r²SCAN relaxation of the crystal, and its stresses in each functional, in our DFT code (5 atoms): 214 s on 16 vCPUs (AMD EPYC).", "r²SCAN relaxation in our DFT code (125 atoms): 8 s on one H200.", "r²SCAN single point, with a search for lower electronic states, in our DFT code (125 atoms): 21 s on one H200.", "PBEsol single point, with a search for lower electronic states, in our DFT code (125 atoms): 12 s on one H200.", "RPBE single point, with a search for lower electronic states, in our DFT code (125 atoms): 12 s on one H200.", "r²SCAN vibrations in our DFT code, 2 runs (125 atoms): 12 to 13 s each on one H200.", "search for forms and paths on a learned potential (124 atoms): 728 s on 16 vCPUs (AMD EPYC).", "r²SCAN single points on proposed structures in our DFT code, 2 runs (124 atoms): 320 to 366 s each on 16 vCPUs (Intel Xeon).", "r²SCAN relaxation in our DFT code, 3 runs (124 atoms): 64 to 189 s each on 16 vCPUs (AMD EPYC, Intel Xeon).", "r²SCAN climbing-image elastic band in our DFT code, 2 runs (124 atoms): 362 to 580 s each on 16 vCPUs (AMD EPYC).", "r²SCAN single point, with a search for lower electronic states, in our DFT code, 5 runs (124 atoms): 226 to 832 s each on 16 vCPUs (AMD EPYC, Intel Xeon).", "PBEsol single point, with a search for lower electronic states, in our DFT code, 5 runs (124 atoms): 97 to 327 s each on 16 vCPUs (AMD EPYC, Intel Xeon).", "RPBE single point, with a search for lower electronic states, in our DFT code, 5 runs (124 atoms): 98 to 493 s each on 16 vCPUs (AMD EPYC, Intel Xeon).", "r²SCAN vibrations, for some of the atoms, in our DFT code, 2 runs (124 atoms): 4,780 to 4,896 s each on 16 vCPUs (Intel Xeon 6975P-C).", "r²SCAN vibrations, for some of the atoms, in our DFT code, 8 runs (124 atoms): 128 to 146 s each on one H100."]}